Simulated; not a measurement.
{"material": "Pa-3 ZnSe₂(100) on F-43m SiC(100)", "family": "junctions of semiconductors and insulators", "design": {"substrate": "SiC", "film": "ZnSe2", "fit": 1}, "method": "One abrupt interface between two stoichiometric slabs in vacuum, at 0 K, with the film strained to the substrate. Indices are on the axes of each space group's standard setting. Each crystal was relaxed beforehand in r²SCAN+rVV10 in VASP. The learned potential PET-MAD ranked its faces and endings, and with D3 chose the arrangement, and but for magnetic metals and some other magnets set the film's thinning and inner displacements and each slab's far face, which DFT holds as they are. r²SCAN+rVV10 in our DFT code (PAW, 480 eV, dipole correction) relaxed up to 6 Å on each side of the interface, and the same atoms of each slab alone, for up to three pairs of endings. The values are those of the pair whose joined cell has the lowest energy in that DFT, once their unlike far faces are allowed for. The joined cells have the same atoms, and what one far face costs more than another is taken from single points of the same method, on slabs as wide as one repeat of the ending, which have those far faces, as the potential relaxed them, under the same top. Band edges are those of the unstrained bulk crystals in HSE06, plus any spin–orbit shift, lined up by the atoms' potentials in each slab's middle, and followed to the interface along any field there. The spin–orbit shifts of ZnSe₂ are from r²SCAN in VASP.", "check_against_measurements": {"summary": "The valence offsets were compared with published measurements on 103 pairs, whatever face was measured, and the conduction offsets on 40, many of them derived from measured gaps. They were 0.91 and 0.93 eV off (root mean square). Half of the valence offsets were within 0.38 eV, but 19 missed by over 1 eV, and the worst by 3.9 eV. Sorted afterwards, those with a face that is said to be made neutral by a partly filled plane, or with a warning of a field, did no better than predicting no change, and those with a gap of over 6 eV were about 1.2 eV off. The work and the dipole are unchecked. About a fifth of the library was added after this comparison: most of its magnets, ordered alloys and semimetals, every crystal of over 24 atoms, and those with Pr, Nd or a noble gas.", "properties": {"valence offset": {"bar": "missed, with a mean error in a change of 0.92 eV, against a bar of 0.35 and 1.76 for predicting no change", "least_change_taken_as_resolved": "0.95 eV"}, "conduction offset": {"bar": "missed, with a mean error in a change of 0.70 eV, against a bar of 0.35 and 1.42 for predicting no change", "least_change_taken_as_resolved": "0.95 eV"}}}, "known_limit": "Our DFT code often warns that a k-mesh, which is shifted off Γ, lacks the crystal's symmetry. For 107 bulk crystals with that warning, the HSE06 gaps were within 0.1 eV of VASP's. Its effect on the slabs is untested.", "warnings": ["Nothing tests how far the two crystals would react in time, or whether this interface could be grown. Other faces, endings or oxygen contents can give very different values."], "caution": "Some of these results are doubtful; see the notes after them.", "substrate": {"formula": "SiC", "space_group": "F-43m", "lattice_lengths_A": [4.35, 4.35, 4.35], "face": "(100)", "cells_in_the_ending": 2, "outer_planes_before_relaxing": "Si, C₂ at 1.1 Å, Si₂ at 2.2 Å", "on_the_relaxed_bare_face": "each element's outermost atom lies at a depth of 0.0 Å for Si and 1.7 Å for C", "hse06_gap_eV": 2.22, "r2scan_rvv10_gap_without_spin_orbit_coupling_eV": 1.68, "spin_orbit_coupling_included": false, "bare_ionisation_energy_eV": null, "bare_electron_affinity_eV": null}, "film": {"formula": "ZnSe2", "space_group": "Pa-3", "lattice_lengths_A": [6.28, 6.28, 6.28], "face": "(100)", "cells_in_the_ending": 1, "outer_planes_before_relaxing": "Se₂, Zn₂ at 0.7 Å, Se₂ at 1.4 Å", "on_the_relaxed_bare_face": "each element's outermost atom lies at a depth of 0.0 Å for Se and 1.0 Å for Zn", "note": "The lattice lengths are the unstrained crystal's, and the bare levels the strained film's.", "hse06_gap_eV": 1.65, "r2scan_rvv10_gap_without_spin_orbit_coupling_eV": 1.12, "spin_orbit_coupling_included": true, "bare_ionisation_energy_eV": 5.29, "bare_electron_affinity_eV": 3.64}, "fit": "1 cell of ZnSe₂(100) on 4 of SiC(100), with [001] along [01-1], in 37.9 Å² and 120 atoms; the film is strained by −2.0% and −2.0% in the plane and +2.3% along its normal", "values": {"valence_offset_eV": 2.6, "conduction_offset_eV": 2.03, "work_of_separation_J_per_m2": null, "shortest_distance_across_A": 2.0, "interface_dipole_eV": null, "alignment": "a broken gap (type III), with the lower conduction edge in SiC and the higher valence edge in ZnSe₂"}, "standard_errors": {"valence_offset_eV": 0.2, "conduction_offset_eV": 0.2, "interface_dipole_eV": null}, "definitions": {"valence_offset_eV": "The film's valence edge less the substrate's.", "conduction_offset_eV": "The film's conduction edge less the substrate's.", "work_of_separation_J_per_m2": "The energy to part the interface into two relaxed slabs, with the film still strained.", "shortest_distance_across_A": "The shortest distance between an atom of the substrate and one of the film.", "interface_dipole_eV": "How far joining raises the film's levels against the substrate's, from where a common vacuum level puts them.", "standard_errors": "Rough allowances for tied endings, a field in a slab, charge in r²SCAN's bands or a semimetal's gap on the k-mesh. They aren't statistical, and leave out the method's own error."}, "search": ["SiC(100) is made neutral by a partly filled outer plane, and ends, before relaxing and in 2 cells of its face, in Si, C₂ at 1.1 Å, Si₂ at 2.2 Å", "ZnSe₂ ends, before relaxing and in one cell of its face, in Se₂, Zn₂ at 0.7 Å, Se₂ at 1.4 Å"], "other_endings": null, "bonding": "shortest distance across 2.00 Å (Se–C, the film's atom first); contacts within 1.17 times their covalent radii and 0.7 Å of both atoms' shortest: Se–C 10.6 per nm² at 2.00 Å, Zn–Si 5.3 per nm² at 2.57 Å, Se–Si 5.3 per nm² at 2.68 Å", "structure": {"cell_A": [[0.0, 6.152, 0.0], [-6.152, 0.0, 0.0], [0.0, 0.0, 60.48]], "symbols": "Si C C Si Si C C Si Si C C Si Si C C Si Si C C Si Si C C Si Si C C Si Si C C Si Si C C Si Si C C Si Si C C Si Si C C Si Si C C Si Si C C Si Si C C Si Si C C Si Si C C Si Si C C Si Se Se Zn Zn Se Se Se Se Zn Zn Se Se Se Se Zn Zn Se Se Se Se Zn Zn Se Se Se Se Zn Zn Se Se Se Se Zn Zn Se Se Se Se Zn Zn Se Se Se Se Zn Zn Se Se", "substrate_atoms": 72, "positions_from_the_learned_potential_A": [[-1.55, 4.62, 7.44], [-1.54, 3.75, 9.08], [-4.61, 2.41, 9.08], [-3.08, 3.08, 10.02], [-0.0, 3.08, 10.02], [-6.07, 4.62, 11.12], [-0.08, 1.54, 11.13], [-1.54, 4.62, 12.19], [-1.54, 1.54, 12.26], [-1.54, 3.09, 13.31], [-4.61, 3.06, 13.31], [-3.08, 3.08, 14.39], [-6.15, 3.08, 14.39], [-6.15, 4.61, 15.48], [-6.15, 1.54, 15.48], [-1.54, 4.61, 16.57], [-1.54, 1.54, 16.57], [-1.54, 3.08, 17.66], [-4.61, 3.08, 17.66], [-3.08, 3.08, 18.74], [-6.15, 3.08, 18.74], [-6.15, 4.61, 19.83], [-6.15, 1.54, 19.83], [-1.54, 4.61, 20.92], [-1.54, 1.54, 20.92], [-1.54, 3.08, 22.01], [-4.61, 3.08, 22.01], [-3.07, 3.07, 23.08], [-6.15, 3.08, 23.08], [-0.0, 4.62, 24.2], [-0.0, 1.53, 24.17], [-1.56, 4.62, 25.25], [-1.51, 1.54, 25.25], [-1.49, 3.08, 26.34], [-4.68, 3.07, 26.33], [-0.01, 3.3, 27.58], [-4.62, 1.55, 7.44], [-4.61, 0.67, 9.08], [-1.54, 5.49, 9.08], [-6.15, 0.0, 10.02], [-3.08, 0.0, 10.02], [-2.99, 1.54, 11.12], [-3.16, 4.62, 11.13], [-4.61, 1.54, 12.19], [-4.61, 4.62, 12.26], [-4.61, 0.02, 13.31], [-1.54, 6.14, 13.31], [-6.15, 0.0, 14.39], [-3.08, 0.0, 14.39], [-3.08, 1.54, 15.48], [-3.08, 4.61, 15.48], [-4.61, 1.54, 16.57], [-4.61, 4.61, 16.57], [-4.61, 6.15, 17.66], [-1.54, 6.15, 17.66], [-6.15, 6.15, 18.74], [-3.08, 6.15, 18.74], [-3.08, 1.54, 19.83], [-3.08, 4.61, 19.83], [-4.61, 1.54, 20.92], [-4.61, 4.61, 20.92], [-4.61, 6.15, 22.01], [-1.54, 6.15, 22.01], [-0.0, 6.14, 23.08], [-3.08, 0.0, 23.09], [-3.07, 1.54, 24.2], [-3.08, 4.61, 24.16], [-4.64, 1.54, 25.24], [-4.59, 4.61, 25.24], [-4.55, 6.15, 26.33], [-1.59, 0.0, 26.34], [-3.07, 0.23, 27.58], [-2.42, 0.66, 53.04], [-0.69, 3.74, 53.03], [-0.21, 6.05, 52.04], [-2.89, 2.97, 52.05], [-3.79, 5.4, 51.71], [-5.47, 2.33, 51.71], [-2.39, 2.26, 49.7], [-0.71, 5.34, 49.7], [-6.09, 2.91, 49.2], [-3.17, 5.99, 49.2], [-3.77, 3.63, 48.37], [-5.48, 0.55, 48.37], [-2.42, 0.54, 46.58], [-0.69, 3.62, 46.58], [-0.02, 6.02, 45.88], [-3.09, 2.95, 45.88], [-3.77, 5.35, 45.19], [-5.5, 2.27, 45.19], [-2.42, 2.27, 43.36], [-0.69, 5.35, 43.36], [-0.02, 2.95, 42.67], [-3.09, 6.02, 42.67], [-3.77, 3.62, 41.97], [-5.5, 0.54, 41.97], [-2.42, 0.54, 40.15], [-0.69, 3.62, 40.15], [-0.02, 6.02, 39.45], [-3.09, 2.95, 39.45], [-3.77, 5.35, 38.76], [-5.5, 2.27, 38.76], [-2.42, 2.27, 36.93], [-0.69, 5.35, 36.94], [-0.02, 2.95, 36.24], [-3.09, 6.02, 36.24], [-3.77, 3.62, 35.55], [-5.5, 0.54, 35.55], [-2.41, 0.55, 33.81], [-0.69, 3.63, 33.81], [-0.07, 6.02, 32.96], [-3.03, 2.94, 32.96], [-3.72, 5.39, 32.36], [-5.53, 2.32, 32.35], [-2.75, 2.47, 30.57], [-0.34, 5.55, 30.56], [-0.49, 3.19, 30.14], [-2.6, 0.11, 30.14], [-3.1, 2.86, 27.52], [-6.13, 5.93, 27.52]], "relaxed_positions_A": [[-1.55, 4.62, 7.44], [-1.54, 3.75, 9.08], [-4.61, 2.41, 9.08], [-3.08, 3.08, 10.02], [-0.0, 3.08, 10.02], [-6.07, 4.62, 11.12], [-0.08, 1.54, 11.13], [-1.54, 4.62, 12.19], [-1.54, 1.54, 12.26], [-1.54, 3.09, 13.31], [-4.61, 3.06, 13.31], [-3.08, 3.08, 14.39], [-6.15, 3.08, 14.39], [-6.15, 4.61, 15.48], [-6.15, 1.54, 15.48], [-1.54, 4.61, 16.57], [-1.54, 1.54, 16.57], [-1.54, 3.08, 17.66], [-4.61, 3.08, 17.66], [-3.08, 3.08, 18.74], [-6.15, 3.08, 18.74], [-6.15, 4.61, 19.83], [-6.15, 1.54, 19.83], [-1.54, 4.61, 20.92], [-1.54, 1.54, 20.92], [-1.54, 3.08, 22.01], [-4.61, 3.08, 22.02], [-3.07, 3.08, 23.09], [-6.15, 3.07, 23.1], [-0.0, 4.62, 24.18], [-0.0, 1.53, 24.21], [-1.52, 4.6, 25.28], [-1.56, 1.52, 25.28], [-1.48, 3.06, 26.37], [-4.69, 3.07, 26.34], [0.0, 2.84, 27.6], [-4.62, 1.55, 7.44], [-4.61, 0.67, 9.08], [-1.54, 5.49, 9.08], [-6.15, 0.0, 10.02], [-3.08, 0.0, 10.02], [-2.99, 1.54, 11.12], [-3.16, 4.62, 11.13], [-4.61, 1.54, 12.19], [-4.61, 4.62, 12.26], [-4.61, 0.02, 13.31], [-1.54, 6.14, 13.31], [-6.15, 0.0, 14.39], [-3.08, 0.0, 14.39], [-3.08, 1.54, 15.48], [-3.08, 4.61, 15.48], [-4.61, 1.54, 16.57], [-4.61, 4.61, 16.57], [-4.61, 6.15, 17.66], [-1.54, 6.15, 17.66], [-6.15, 6.15, 18.74], [-3.08, 6.15, 18.74], [-3.08, 1.54, 19.83], [-3.08, 4.61, 19.83], [-4.61, 1.54, 20.92], [-4.61, 4.61, 20.92], [-4.61, 6.15, 22.02], [-1.54, 6.15, 22.01], [-0.0, 6.15, 23.09], [-3.08, -0.01, 23.1], [-3.07, 1.54, 24.18], [-3.07, 4.61, 24.21], [-4.59, 1.53, 25.26], [-4.64, 4.6, 25.26], [-4.54, 6.15, 26.34], [-1.6, -0.01, 26.37], [-3.08, -0.23, 27.6], [-2.41, 0.77, 52.96], [-0.68, 3.85, 52.96], [-0.2, 6.17, 51.96], [-2.88, 3.08, 51.97], [-3.78, 5.52, 51.63], [-5.47, 2.44, 51.63], [-2.38, 2.38, 49.62], [-0.7, 5.45, 49.62], [-6.08, 3.03, 49.12], [-3.16, 6.11, 49.12], [-3.76, 3.74, 48.29], [-5.48, 0.67, 48.29], [-2.41, 0.66, 46.5], [-0.68, 3.74, 46.5], [-0.01, 6.14, 45.8], [-3.09, 3.06, 45.8], [-3.76, 5.46, 45.11], [-5.49, 2.39, 45.11], [-2.41, 2.39, 43.28], [-0.69, 5.46, 43.28], [-0.01, 3.06, 42.59], [-3.09, 6.14, 42.59], [-3.76, 3.74, 41.89], [-5.49, 0.66, 41.89], [-2.41, 0.66, 40.07], [-0.68, 3.74, 40.07], [-0.01, 6.14, 39.38], [-3.09, 3.06, 39.38], [-3.76, 5.46, 38.68], [-5.49, 2.39, 38.68], [-2.41, 2.39, 36.86], [-0.69, 5.46, 36.86], [-0.01, 3.06, 36.16], [-3.09, 6.14, 36.16], [-3.76, 3.74, 35.47], [-5.49, 0.66, 35.47], [-2.42, 0.7, 33.69], [-0.67, 3.77, 33.69], [-0.09, 6.16, 32.89], [-3.01, 3.09, 32.89], [-3.73, 5.53, 32.24], [-5.51, 2.46, 32.24], [-2.71, 2.63, 30.46], [-0.39, 5.7, 30.45], [-0.41, 3.32, 30.09], [-2.68, 0.25, 30.09], [-3.1, 3.24, 27.54], [-6.13, 6.31, 27.54]], "largest_force_eV_per_A": 0.036}, "notes_on_the_results": {"warnings": ["The slab of SiC carries a field, by which its levels are put 0.21 eV lower at the interface than in its middle. The values are less sure for that.", "SiC's bare levels, and so the dipole, are those of its partly filled plane, and may be far from a real surface's. So may the line-up, where the crystals hardly bond.", "In r²SCAN's narrower gaps the two crystals' bands overlap, so charge that passes between them may make the offsets too small.", "The joined cell has rearranged, moving an atom of Se in ZnSe₂ by 1.7 Å, and another search could end elsewhere.", "The crystals have begun to react or mix, and the values include that. These atoms have lost at least half of their shortest bonds to their own crystal, and are bonded to the other: 2 Se of ZnSe₂ (from Zn to C).", "The comparison with measurements ranked the pairs of endings by their works of separation less the learned potential's costs of cutting their faces, and wasn't repeated with this ranking."], "why_null": "Values of bare_ionisation_energy_eV, bare_electron_affinity_eV, work_of_separation_J_per_m2, interface_dipole_eV and other_endings that aren't known to be sound are left out."}, "run_times": ["structure search with the learned potential PET-MAD and D3 (120 atoms): 267 s on 16 vCPUs (AMD EPYC).", "r²SCAN+rVV10 potentials and edges of a bulk crystal in our DFT code, 2 runs (2 to 12 atoms): 4 to 6 s each on 16 vCPUs (AMD EPYC, Intel Xeon).", "HSE06 band edges of a bulk crystal in our DFT code, 2 runs (2 to 12 atoms): 8 to 35 s each on 16 vCPUs (Intel Xeon).", "r²SCAN+rVV10 relaxation of a slab in our DFT code, 5 runs (48 to 120 atoms): 61 to 1,662 s each on 16 vCPUs (AMD EPYC, Intel Xeon).", "r²SCAN+rVV10 single point of a slab in our DFT code, 5 runs (48 to 120 atoms): 20 to 221 s each on 16 vCPUs (AMD EPYC, Intel Xeon).", "r²SCAN+rVV10 single points of two or three slabs that differ in their far faces, for the ranking, in our DFT code (36 to 40 atoms): 135 s on 16 vCPUs (Intel Xeon).", "HSE06 band edges of SiC, at listed points and over the zone, in our DFT code (2 atoms): 7 s on 16 vCPUs (Intel Xeon).", "HSE06 band edges of ZnSe₂, at listed points and over the zone, in our DFT code (12 atoms): 25 s on 16 vCPUs (AMD EPYC)."]}